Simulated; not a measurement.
{"formula": "Sr4GaRuO8", "space_group": "Cmmm", "property": "phonon spectrum", "method": {"name": "harmonic phonons by finite displacements in r²SCAN", "program": "The DFT code for the forces and phonopy 4.13 for the interpolation, with our own scripts for the force constants and sums", "known_error": "In our tests of r²SCAN on magnetic insulators, mostly with a U, the highest optical frequency at Γ, without any longitudinal shift, was typically 1% from the measured one and at worst 35% (17 crystals), and the entropy, which lacks the spins' part, up to 22% too low (4)."}, "notes": ["The force constants are from frozen waves at 8 distinct wavevectors, on a superlattice that is at least 11 Å across.", "Its magnetic state has less symmetry than its space group, as has any distortion that comes with it, which can split modes, and where it makes two kinds of one named point, the softer is listed.", "The LO–TO splitting is from Born charges and ε∞ found by perturbation theory with PBEsol+U, on the crystal as relaxed in PBEsol+U, with a U of 3.5 eV on Ru, so the longitudinal modes and the highest frequency are less sure than the rest.", "The sums over the modes are given whether or not the crystal survives to each temperature, and leave out anharmonicity, thermal expansion and the spins' part.", "An instability between the calculated wavevectors could be missed, as could a weak one to a uniform strain.", "The Debye temperature is that of a Debye spectrum with the same mean frequency, and can lie far from the usual one, which rests on the sound waves.", "The dispersion's lines are in the reciprocal axes of the conventional cell, and run from Γ up to the wave that doubles the primitive cell. A point with * is interpolated, which is least sure for the lowest branches, and can make a real mode imaginary. At ζ = 0 the longitudinal modes have their shift for that direction. The moments make some equivalent directions unlike. Each line is only one of those, and its indices don't say which.", "Wavevectors q are in the reciprocal axes of the conventional cell. After ≡ comes the shortest equivalent one.", "The remaining notes are on the crystal's structure and ground state.", "r²SCAN can choose the wrong magnetic order, or give one to a crystal that really has none."], "caution": "The crystal's structure or ground state is in some doubt; see the notes after the results.", "structure": {"cell": {"a": 5.528, "b": 12.47, "c": 5.527}, "sites": [["Sr", "4i", 0, 0.3541, 0], ["Sr", "4j", 0, 0.1432, 0.5], ["Ga", "2a", 0, 0, 0], ["Ru", "2c", 0.5, 0, 0.5], ["O", "4i", 0, 0.1575, 0], ["O", "4j", 0, 0.3404, 0.5], ["O", "8o", 0.2532, 0, 0.254]], "relaxed_in": "r²SCAN", "starting_structure": "a guess, made by putting other elements into another crystal's structure, and relaxing or resizing it with learned potentials"}, "values": {"has_imaginary_modes": false, "highest_frequency_cm-1": 788, "optical_frequencies_at_gamma_cm-1": [82, 102, 113, 117, 118, 129, 129, 142, 146, 148, 149, 172, 200, 203, 206, 226, 234, 239, 241, 250, 265, 266, 282, 294, 305, 376, 377, 377, 384, 386, 421, 468, 495, 503, 573, 600, 638, 639, 788], "frequencies_at_zone_boundary_cm-1": {"q = (1, 0, 0) ≡ (0, 1, 0)": [70, 70, 83, 92, 99, 109, 113, 129, 130, 143, 147, 148, 148, 150, 166, 179, 186, 203, 228, 235, 244, 245, 246, 250, 262, 286, 296, 304, 377, 378, 383, 386, 422, 423, 474, 499, 600, 605, 617, 639, 639, 788], "q = (1/2, 1/2, 0)": [85, 92, 95, 97, 112, 114, 120, 126, 138, 144, 164, 167, 175, 177, 178, 179, 196, 200, 223, 224, 225, 244, 262, 270, 288, 319, 321, 354, 361, 363, 383, 393, 413, 426, 446, 519, 544, 546, 549, 662, 762, 773], "q = (0, 0, 1/2)": [87, 88, 88, 93, 111, 115, 116, 118, 127, 133, 163, 169, 175, 182, 185, 192, 200, 213, 216, 235, 238, 246, 261, 261, 278, 320, 337, 358, 360, 363, 370, 396, 399, 440, 492, 497, 502, 550, 551, 661, 764, 775], "q = (1, 0, 1/2) ≡ (0, 1, 1/2)": [89, 90, 104, 112, 113, 115, 116, 129, 146, 159, 161, 163, 165, 175, 176, 179, 183, 198, 208, 220, 226, 239, 258, 277, 298, 311, 318, 352, 356, 365, 396, 397, 414, 414, 434, 519, 550, 550, 563, 661, 762, 768], "q = (1/2, 1/2, 1/2)": [95, 95, 108, 110, 110, 116, 123, 129, 143, 144, 149, 151, 153, 156, 188, 196, 209, 219, 250, 250, 268, 270, 271, 272, 285, 303, 304, 329, 341, 362, 401, 406, 409, 412, 464, 510, 528, 535, 642, 645, 734, 746]}, "dispersion_cm-1": {"(ζ, 0, 0)": {"ζ = 0": [0, 0, 0, 82, 102, 114, 117, 118, 129, 129, 142, 148, 149, 166, 172, 200, 203, 206, 227, 234, 241, 250, 265, 266, 270, 294, 305, 359, 376, 377, 384, 386, 421, 424, 468, 495, 503, 573, 600, 639, 723, 788], "ζ = 1/2*": [87, 88, 93, 106, 112, 113, 114, 125, 132, 153, 159, 167, 169, 176, 178, 189, 197, 209, 217, 220, 234, 239, 262, 266, 290, 318, 327, 353, 362, 363, 381, 392, 414, 416, 472, 500, 543, 549, 550, 662, 762, 773], "ζ = 1": [70, 70, 83, 92, 99, 109, 113, 129, 130, 143, 147, 148, 148, 150, 166, 179, 186, 203, 228, 235, 244, 245, 246, 250, 262, 286, 296, 304, 377, 378, 383, 386, 422, 423, 474, 499, 600, 605, 617, 639, 639, 788]}, "(0, ζ, 0)": {"ζ = 0": [0, 0, 0, 82, 102, 113, 117, 118, 129, 129, 142, 146, 148, 149, 172, 203, 206, 223, 226, 235, 239, 241, 250, 265, 266, 282, 294, 305, 377, 377, 384, 386, 421, 424, 468, 503, 573, 600, 637, 638, 639, 788], "ζ = 1/2*": [44, 44, 86, 91, 94, 110, 113, 120, 120, 129, 146, 146, 150, 163, 173, 174, 193, 212, 236, 240, 242, 244, 245, 258, 262, 289, 289, 305, 378, 378, 385, 385, 419, 433, 461, 504, 586, 600, 631, 639, 639, 788], "ζ = 1": [70, 70, 83, 92, 99, 109, 113, 129, 130, 143, 147, 148, 148, 150, 166, 179, 186, 203, 228, 235, 244, 245, 246, 250, 262, 286, 296, 304, 377, 378, 383, 386, 422, 423, 474, 499, 600, 605, 617, 639, 639, 788]}, "(0, 0, ζ)": {"ζ = 0": [0, 0, 0, 82, 102, 113, 117, 118, 129, 135, 142, 146, 148, 166, 172, 200, 203, 206, 226, 234, 239, 250, 265, 266, 276, 282, 305, 371, 376, 377, 377, 386, 421, 424, 468, 495, 503, 573, 600, 638, 723, 788], "ζ = 1/4*": [51, 52, 86, 95, 105, 109, 113, 122, 129, 132, 155, 158, 160, 170, 176, 197, 201, 217, 217, 238, 238, 252, 253, 265, 278, 291, 332, 359, 369, 370, 380, 389, 407, 434, 481, 496, 503, 561, 572, 653, 741, 785], "ζ = 1/2": [87, 88, 88, 93, 111, 115, 116, 118, 127, 133, 163, 169, 175, 182, 185, 192, 200, 213, 216, 235, 238, 246, 261, 261, 278, 320, 337, 358, 360, 363, 370, 396, 399, 440, 492, 497, 502, 550, 551, 661, 764, 775]}}, "density_of_states": {"bin_width_cm-1": 40, "percent_of_modes": [0, 2, 15, 12, 12, 7, 10, 6, 4, 8, 5, 2, 3, 3, 2, 1, 2, 0, 2, 2]}, "mean_frequency_cm-1": 295, "mean_frequency_by_element_cm-1": {"Sr": 139, "Ga": 234, "Ru": 278, "O": 383}, "debye_temperature_of_the_mean_frequency_K": 566, "widest_gap_cm-1": 0, "zero_point_energy_meV_per_atom": 54.9, "vibrational_free_energy_meV_per_atom": {"50 K": 55, "100 K": 53, "200 K": 41, "298 K": 21, "600 K": -78, "1000 K": -267}, "vibrational_entropy_J_per_K_mol_atoms": {"50 K": 1.5, "100 K": 6.2, "200 K": 15.7, "298 K": 23.3, "600 K": 38.9, "1000 K": 51.3}, "isochoric_heat_capacity_J_per_K_mol_atoms": {"50 K": 3.8, "100 K": 10.1, "200 K": 17.3, "298 K": 20.6, "600 K": 23.6, "1000 K": 24.4}, "isochoric_specific_heat_at_298_K_J_per_g_K": 0.443, "mean_on_site_force_constant_N_per_m": {"Sr": 115, "Ga": 258, "Ru": 607, "O": 168}, "rms_displacement_along_one_axis_at_298_K_Å": {"Sr": 0.079, "Ga": 0.061, "Ru": 0.054, "O": 0.089}, "rms_displacement_along_one_axis_at_0_K_Å": {"Sr": 0.039, "Ga": 0.035, "Ru": 0.029, "O": 0.06}, "rms_displacement_by_axis_at_298_K_Å": {"Sr": {"a": 0.084, "b": 0.066, "c": 0.084}, "Ga": {"a": 0.059, "b": 0.064, "c": 0.059}, "Ru": {"a": 0.052, "b": 0.058, "c": 0.052}, "O": {"a": 0.091, "b": 0.086, "c": 0.091}}}, "ground_state": {"method": "r²SCAN", "program": "dft", "energy_above_hull_meV_per_atom": 0, "magnetic_order": "antiferromagnetic"}, "notes_on_the_results": {"notes": ["The optical frequencies at Γ are without the shift of the longitudinal modes, which takes none above the highest.", "The zone's boundary is listed only where a wave doubles the cell. The softest mode there has 52% of its kinetic energy on Sr, 18% on Ru, 17% on O and 13% on Ga.", "The spectrum has no gap wider than 6 cm⁻¹.", "The forces are those of its calculated antiferromagnetic order at 0 K.", "The remaining notes are on the crystal's structure and ground state.", "Without a U, the gap in r²SCAN of a compound with moments on an open d shell can be several times too narrow.", "The ground state leaves out spin–orbit coupling, which is strong on Ru, and can change or remove the moments, and with them the order and any gap."]}, "run_times": {"this_property": ["r²SCAN single point, 119 runs (spin-polarised): from 21 s (28 atoms, 64 k-points) to 2.2 min (56 atoms, 32 k-points) on 16 vCPUs, summing to 98 min.", "PBEsol+U single point (28 atoms, 24 k-points, spin-polarised): 18 s on 4 vCPUs (AMD EPYC).", "PBEsol+U single point (28 atoms, 120 k-points, spin-polarised): 16 s on 16 vCPUs (AMD EPYC).", "PBEsol+U relaxation (28 atoms, 24 k-points, spin-polarised, 5 steps): 12 s on 16 vCPUs (AMD EPYC).", "PBEsol+U single point with band energies, 3 runs (28 atoms, 120 k-points, spin-polarised): from 23 s (bands at 15 k-points) to 37 s (bands at 63 k-points) on 16 vCPUs (AMD EPYC), summing to 87 s.", "PBEsol+U DFPT permittivity and Born charges with their ground state (28 atoms, 36 k-points, further k-points of its own for the field's response, spin-polarised): 74 s on 16 vCPUs (AMD EPYC).", "phonopy, phonon spectrum and thermal properties from given force constants (14 atoms): 4 s on 4 vCPUs (AMD EPYC).", "phonopy, phonon density of states from given force constants (14 atoms): 2 s on 4 vCPUs (AMD EPYC).", "phonopy, phonon dispersion from given force constants (14 atoms): 1 s on 4 vCPUs (AMD EPYC).", "Together these used 27 vCPU-hours."]}}